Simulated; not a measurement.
{"formula": "BiIrF8", "space_group": "P2_1/m", "property": "magnetic ground state among collinear orders", "method": {"name": "r²SCAN+rVV10", "program": "dft", "known_error": "On insulators without a U in our tests, it told rightly whether a magnet has a net moment or is an antiferromagnet in 124 of 135, missed measured ordered moments by 0.4 μB on average, and gave an order to 9 of 22 that really have none. Its competing phases and elements may have used one too. Put on one zero, their energies agreed within 0.13 meV per atom in nine of ten, but about one magnetic run in fifty ended in another state."}, "notes": ["The moments are spins alone, and a site's is that within a sphere whose radius is about 0.4 of its atom's shortest bond. That holds only a third to three quarters of a 4d or 5d ion's spin.", "A label such as F1 counts that element's sites, in the structure's order.", "The values with spin–orbit coupling rest on a further run, with no atom moved and the spins started along c. All the others leave it out.", "Without a U, the gap in r²SCAN+rVV10 of a compound with moments on an open d shell can be several times too narrow.", "The magnetic orders were compared without spin–orbit coupling, which is strong on Ir, and can change which is lowest."], "caution": "Some of these results are doubtful; see the notes after them.", "structure": {"cell": {"a": 6.268, "b": 6.779, "c": 7.02, "beta": 106.42}, "sites": [["Bi", "2e", 0.0719, 0.25, 0.4335], ["Ir", "2e", 0.6986, 0.25, 0.8106], ["F", "2e", 0.445, 0.25, 0.8993], ["F", "2e", 0.5038, 0.25, 0.5486], ["F", "2e", 0.8947, 0.25, 0.0759], ["F", "2e", 0.9732, 0.25, 0.729], ["F", "4f", 0.1996, 0.5368, 0.6063], ["F", "4f", 0.2906, 0.0229, 0.1928]], "relaxed_in": "r²SCAN+rVV10", "starting_structure": "a guess, made by putting other elements into another crystal's structure, and relaxing or resizing it with learned potentials"}, "values": {"magnetic_order": "antiferromagnetic", "kind_of_order_is_decided_in_this_method": true, "net_moment_μB_per_formula_unit": 0.0, "site_moments_μB": {"Ir": [0.87, -0.87], "F1": [0.11, -0.11], "F2": [0.07, -0.07], "F3": [0.05, -0.05], "F4": [0.03, -0.03], "F6": [0.17, -0.17]}, "with_spin_orbit": {"sizes_of_spin_moments_μB": {"Ir": 0.78, "F": {"from": 0.0, "to": 0.15}}}, "without_it_on_the_same_k_points": {"sizes_of_spin_moments_μB": {"Ir": 0.87, "F": {"from": 0.0, "to": 0.17}}}, "list_of_orders": [{"order": "the ground state's order (spins opposed in all of the Ir–Ir pairs at 5.21 Å, all at 5.34 Å, all at 5.53 Å and none at 6.27 Å)", "energy_meV_per_magnetic_atom": -2.4}, {"order": "spins opposed in none of the Ir–Ir pairs at 5.21 Å, all at 5.34 Å, all at 5.53 Å and all at 6.27 Å", "energy_meV_per_magnetic_atom": -2.3}, {"order": "spins opposed in all of the Ir–Ir pairs at 5.21 Å, none at 5.34 Å, all at 5.53 Å and all at 6.27 Å", "energy_meV_per_magnetic_atom": -2.0}, {"order": "spins opposed in none of the Ir–Ir pairs at 5.21 Å, none at 5.34 Å, all at 5.53 Å and none at 6.27 Å", "energy_meV_per_magnetic_atom": -1.4}, {"order": "parallel spins", "energy_meV_per_magnetic_atom": 0}]}, "ground_state": {"method": "r²SCAN+rVV10", "program": "dft", "energy_above_hull_meV_per_atom": 8}, "notes_on_the_results": {"notes": ["By their coarse meshes of k-points, the list's energies can be several meV off.", "Spins are opposed in all of the Ir–Ir pairs at 5.21 Å and in all at 5.34 Å. The spins form alternating (010) layers, 3.4 Å apart.", "This is the lowest state found from 13 collinear starts. The list's distances and energies, per Ir, are from rougher runs with fewer k-points, on the structure relaxed from parallel spins. With the full k-points, and relaxed only where that promised a gain, this state lies 2.4 meV per Ir below parallel spins. Relaxing this order promised next to no gain, so its structure is the one to which the parallel start relaxed. The list leaves out further states, from −1.3 up."]}}